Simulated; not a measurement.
{"reaction": "SiH2Cl2 + H → SiHCl2 + H2", "what": "Abstraction in the gas: H takes H from Si.", "about": "One reaction of two uncharged molecules in the gas. The first is a precursor for atomic layer or chemical vapour deposition, a fragment of one or the product of its earlier exchanges, and the other a co-reactant, etchant, by-product or radical that it may meet. Such reactions run where doses overlap, and are only analogues of those on a surface. The reaction was listed by rule, so the same pair may react faster in another way, and its molecules may never have been made. Each is taken as a monomer, though some, such as BH3 and many of Al's, dimerise. Formulas show which atoms are joined, and no multiple bonds.", "method": {"program": "PySCF 2.15.1, in Gaussian basis sets with density fitting. Elements beyond Kr have scalar-relativistic core potentials, and lighter ones no relativity.", "search": "The learned potential OrbMol-v2 searched each molecule's shapes, conformers and spins. It sought the path from random guesses with the bonds half made, and by drawing the free molecules together, and followed each saddle down on both sides. Isomers of one complex are taken to interconvert freely.", "structures": "The lowest few forms of each molecule and the lowest path's saddles were relaxed in ωB97X-D3(BJ), in def2-TZVP with def2-SVP on C and H. So were that path's intermediates, and the reactants' complex and the deepest one where the potential binds them by over 34 kJ/mol, in one whole spin. That functional also gave the harmonic vibrations (by finite differences), the dipoles, the Mayer bond orders and the Hirshfeld charges, whose free atoms are spherical, spin-restricted Hartree–Fock ones.", "energies": "Single points on those structures in def2-TZVPD, with no counterpoise correction. ωB97M-V is the main method, and each molecule has the spin that is lowest in it. Open shells are unrestricted, and so is a singlet saddle, pair's complex or molecule with a partly filled d shell, where ωB97X-D3(BJ) finds that lower. Those states were tested for stability only in that functional, from which the others start. The d⁰ molecules of Cr, Ru and Os were tested too, unless a doubt says otherwise, but are taken as open shells only where all four functionals prefer that by 8 kJ/mol or more, since exact exchange favours it. Other singlet molecules are restricted and untested. r²SCAN has no exact exchange, and usually puts barriers too low. Spin–orbit coupling is left out, but for the levels of free O, OH and halogen atoms, which are from separate first-order PBE0 runs in our DFT code.", "CCSD(T)": "On restricted Hartree–Fock orbitals with a frozen core, in def2-TZVPP, plus MP2's change on going to def2-QZVPP. It isn't extrapolated to a complete basis. Transition metals' outer s and p shells, and the d shells of Ga to Br and In to I, are correlated in these valence bases with no counterpoise correction, which overbinds their saddles and complexes (by up to 26 kJ/mol, or 39%, in a few tests in MP2).", "thermal_terms": "Ideal gases at 1 bar, of rigid rotors with unscaled harmonic vibrations, each in one conformer. The entropy of modes under about 100 cm⁻¹ is damped by Grimme's formula. All the methods share these terms.", "rates": "Transition-state theory from the free reactants over each saddle, with Eckart's tunnelling. That is in series with their meeting, as hard spheres 5 Å across, and with the products' parting, by detailed balance with such a meeting (or for a single product, with its falling apart at kT/h). They're forward rates, in the limit of high pressure, with any complex in a steady state. An error of 10 kJ/mol changes one eightfold at 300 °C. The shared entropies' error can be tenfold too, and isn't in the spread."}, "known_errors": ["Against measurements on small molecules, ωB97M-V missed three of our five marks. Its reaction enthalpies are off by 7 kJ/mol on average (8%) in 27 cases with no transition metal, which passed, and by 20 (24%) in 14 with one, which missed. Its 16 rates of abstraction are off threefold on average, which passed. Its 12 other rates are off twentyfold, and their changes between like cases by 106%, which missed. The worst are its only two of transition metals: Ti(NMe2)4 with NH3 is ten million times too slow, for no known reason, and Fe(CO)4 with H2, which changes spin, 20,000 times too fast. Its 20 activation energies are off by 7 kJ/mol (42%), which missed. In that order CCSD(T), which lacks that Ti case, is off by 6%, 16%, elevenfold, eightfold and 21%. Four more cases have no calculated rate. Nearly all the rates are of silanes and germanes, and none is of Mo, W, Ru, Rh or Ir, nor of an exchange between centres, a silylation, an addition to an oxo or a transfer of O.", "In 47 random cases with a rate, most of them small, a separate search from other random starts gave one over ten times higher in 1 (2%), by 300,000 times, and over ten times lower in 2.", "DFT refines only the potential's lowest saddle for a stage, unless that fails. "], "molecules": {"SiH2Cl2": {"spin": "singlet", "reacting_bonds": ["Si–H 1.47 Å, order 0.94"], "charges_e": ["Si +0.35"], "dipole_D": 1.23, "symmetry_number": 2}, "H": {"spin": "doublet", "dipole_D": 0.0, "symmetry_number": 1}, "SiHCl2": {"spin": "doublet", "dipole_D": 1.08, "symmetry_number": 1}, "H2": {"spin": "singlet", "reacting_bonds": ["H–H 0.76 Å, order 1.00"], "dipole_D": 0.0, "symmetry_number": 2}}, "reaction_enthalpy_at_298_K_kJ_mol": {"ωB97M-V": -45.3, "PW6B95-D3(BJ)": -55.7, "PBE0-D3(BJ)": -51.7, "r²SCAN-D4": -64.5, "CCSD(T)": -48.5, "range": "19.2 kJ/mol, 36% of their mean size", "signs": "agree"}, "of_which_zero_point_kJ_mol": 1.4, "reaction_entropy_at_298_K_J_mol_K": 25.7, "ωB97M-V_reaction_free_energy_at_1_bar_kJ_mol": {"100 °C": -54.9, "200 °C": -57.5, "300 °C": -60.1, "400 °C": -62.7}, "paths": [{"whole_spin": "doublet", "tries": 240, "path": "The lowest found. A lower one may exist.", "stages": [{"saddle_between": "the reactants' complex and the products' complex, by descents in DFT", "imaginary_mode_cm-1": "1082i", "enthalpy_over_the_free_reactants_at_298_K_kJ_mol": {"ωB97M-V": 14.1, "PW6B95-D3(BJ)": 4.6, "PBE0-D3(BJ)": -0.1, "r²SCAN-D4": -12.2, "CCSD(T)": 16.1, "range": "28.3 kJ/mol, 300% of their mean size", "signs": "differ"}, "of_which_zero_point_kJ_mol": -3.7, "entropy_at_298_K_J_mol_K": -81.3, "parting": ["Si–H 1.57 Å, order 0.74"], "forming": ["H–H 1.19 Å, order 0.19"], "charge_on_the_first_reactants_atoms_e": 0.01, "spin_on_them": 0.36, "structure_Å": "Cl 0.00 0.00 0.00; Si -0.41 1.51 -1.30; H -0.75 2.73 -0.53; H 0.84 1.71 -2.23; Cl -2.00 1.02 -2.48; H 1.79 1.83 -2.95"}]}], "rates": {"°C": [100, 200, 300, 400], "log10_rate_constant_cm3_per_molecule_and_s": {"ωB97M-V": [-12.3, -11.8, -11.5, -11.2], "PW6B95-D3(BJ)": [-11.1, -10.8, -10.6, -10.5], "PBE0-D3(BJ)": [-10.5, -10.4, -10.3, -10.2], "r²SCAN-D4": [-9.1, -9.2, -9.3, -9.3], "CCSD(T)": [-12.6, -12.1, -11.7, -11.4], "range": [3.5, 2.9, 2.4, 2.1]}, "ωB97M-V_log10_chance_per_collision": [-3.7, -3.2, -2.9, -2.7], "ωB97M-V_limited_at_300_°C_by": "a saddle", "ωB97M-V_tunnelling_factor_at_the_highest_saddle": [2.1, 1.6, 1.4, 1.3]}, "run_times": ["search over shapes, conformers and spins, with the learned potential OrbMol-v2, 3 runs (2 to 5 atoms): 12 to 14 s each on 4 vCPUs (AMD EPYC, Intel Xeon).", "ωB97X-D3(BJ) relaxations and vibrations, and single points in four functionals, in PySCF, 4 runs (1 to 5 atoms): 3 to 81 s each on 4 vCPUs (AMD EPYC).", "search for a reaction's path, with the learned potential OrbMol-v2, 2 runs (6 atoms): 101 to 298 s each on 16 vCPUs (AMD EPYC).", "ωB97X-D3(BJ) saddle search and vibrations, and single points in four functionals, in PySCF (6 atoms): 426 s on 4 vCPUs (AMD EPYC).", "CCSD(T) in a triple-zeta basis, and MP2 in that and a quadruple-zeta one, in PySCF (6 atoms): 164 s on 8 vCPUs (Intel Xeon).", "CCSD(T) in a triple-zeta basis, and MP2 in that and a quadruple-zeta one, in PySCF, 4 runs (1 to 5 atoms): 2 to 118 s each on 4 vCPUs (AMD EPYC)."]}